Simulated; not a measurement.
{"material": "Im-3m Ta(110) on P2₁/c Pb₂O₃(100)", "family": "metals on semiconductors and insulators", "design": {"substrate": "Pb2O3", "film": "Ta", "fit": 1}, "method": "One abrupt interface between two stoichiometric slabs in vacuum, at 0 K, with the film strained to the substrate. Indices are on the axes of each space group's standard setting. Each crystal was relaxed beforehand in r²SCAN+rVV10 in VASP. The learned potential PET-MAD ranked its faces and endings, and with D3 chose the arrangement, and but for magnetic metals and some other magnets set the film's thinning and inner displacements and each slab's far face, which DFT holds as they are. r²SCAN+rVV10 in our DFT code (PAW, 480 eV, dipole correction) relaxed up to 6 Å on each side of the interface, and the same atoms of each slab alone, for up to three pairs of endings. The values are those of the pair with the highest work of separation less the cost of its two cuts, which is the potential's less what the bare slabs gain in DFT. Band edges are those of the unstrained bulk crystals in HSE06, plus any spin–orbit shift from r²SCAN in VASP, lined up by the atoms' potentials in each slab's middle, and followed to the interface along any field there.", "check_against_measurements": {"summary": "The barriers were compared with published measurements on 249 pairs, whatever face was measured and with a pair's two barriers related by its measured gap, and were 0.45 eV off for electrons and 0.53 for holes (root mean square), with the largest misses on wide gaps. Their differences between two substrates under one metal beat predicting none, though for electrons only narrowly without the gaps of over 5 eV, but those between two metals on one substrate didn't: they were 0.44 eV off against 0.38, though 70% of those measured at 0.2 eV or more had the right sign. The works were compared with those of 62 pairs, mostly from liquid drops on ceramics or glass and then raised by 28% (the median by which the solid metals' calculated surface energies exceed their liquids' measured surface tensions), and were 0.76 J/m² too high on average, most of all on nitrides, SiC and diamond, and their differences were worse than predicting none (1.04 against 0.54 J/m²). The dipole is unchecked. Where two metals' barriers were calculated to differ by 0.65 eV or more, the measured difference was typically a third of that, so a ranking of metals is the calculation's, and may not hold in real contacts. The 25 electron barriers that were calculated at 0.6 eV or less, with 1.5 eV or more for holes, were 0.5 eV too low on average. About a fifth of the library was added after this comparison: most of its magnets, ordered alloys and semimetals, every crystal of over 24 atoms, and those with Pr, Nd or a noble gas. Eleven electron barriers with those metals, seven of them Cr's, were then 0.77 eV off, or 0.43 without Cr on BN, which was 2.2 eV too low. Three more were stopped unfinished.", "properties": {"electron barrier": {"bar": "missed, with an error in a change of substrate of 0.63 eV, against a bar of 0.40 and 1.31 for predicting no change", "least_change_taken_as_resolved": "0.65 eV"}, "hole barrier": {"bar": "missed, with an error in a change of substrate of 0.80 eV, against a bar of 0.40 and 1.71 for predicting no change", "least_change_taken_as_resolved": "0.8 eV"}}, "failed": {"a barrier's change between two metals on one substrate": "an error of 0.44 eV, against a bar of 0.40 and 0.38 for predicting no change", "work of separation": "an error in a change of 1.04 J/m², against a bar of 0.45 and 0.54 for predicting no change"}}, "known_limit": "Against measurements of liquid metals on crystals with a gap, this method's works of separation did worse than predicting no change. They are those of ideal, clean faces, and can be many times the measured ones, above all on diamond, SiC and nitrides.", "warnings": ["Nothing tests how far the two crystals would react in time, or whether this interface could be grown. Other faces, endings or oxygen contents can give very different values."], "caution": "Some of these results are doubtful; see the notes after them.", "substrate": {"formula": "Pb2O3", "space_group": "P2_1/c", "lattice_lengths_A": [7.562, 5.659, 7.824], "face": "(100)", "cells_in_the_ending": 1, "outer_planes_before_relaxing": "Pb₂O₂, O₂ at 1.4 Å, Pb₂O₂ at 2.2 Å", "on_the_relaxed_bare_face": "each element's outermost atom lies at a depth of 0.0 Å for Pb and 0.1 Å for O", "hse06_gap_eV": 1.99, "r2scan_rvv10_gap_without_spin_orbit_coupling_eV": 1.41, "spin_orbit_coupling_included": true, "bare_ionisation_energy_eV": 6.07, "bare_electron_affinity_eV": 4.09}, "film": {"formula": "Ta", "space_group": "Im-3m", "lattice_lengths_A": [3.294, 3.294, 3.294], "face": "(110)", "cells_in_the_ending": 1, "outer_planes_before_relaxing": "Ta, Ta at 2.3 Å", "note": "The lattice lengths are the unstrained crystal's, and the bare levels the strained film's.", "bare_work_function_eV": 5.03}, "fit": "6 cells of Ta(110) on 1 of Pb₂O₃(100), with [1-1-1] along [010], in 44.3 Å² and 110 atoms; the film is strained by −0.8% and −3.0% in the plane and +2.2% along its normal", "values": {"electron_barrier_eV": 0.73, "hole_barrier_eV": 1.26, "work_of_separation_J_per_m2": 3.86, "shortest_distance_across_A": 1.99, "interface_dipole_eV": 0.21}, "standard_errors": {}, "definitions": {"electron_barrier_eV": "The substrate's conduction edge less the Fermi level.", "hole_barrier_eV": "The Fermi level less the substrate's valence edge.", "work_of_separation_J_per_m2": "The energy to part the interface into two relaxed slabs, with the film still strained.", "shortest_distance_across_A": "The shortest distance between an atom of the substrate and one of the film.", "interface_dipole_eV": "How far joining raises the film's levels against the substrate's, from where a common vacuum level puts them."}, "search": ["the learned potential PET-MAD, with D3's dispersion, relaxed 32 placings, and has a work of separation of 3.84 J/m² for this one", "Pb₂O₃ ends, before relaxing and in one cell of its face, in Pb₂O₂, O₂ at 1.4 Å, Pb₂O₂ at 2.2 Å"], "other_endings": [], "bonding": "shortest distance across 1.99 Å (Ta–O, the film's atom first); contacts within 1.17 times their covalent radii and 0.7 Å of both atoms' shortest: Ta–O 13.6 per nm² at 1.99–2.10 Å, Ta–Pb 2.3 per nm² at 3.00 Å", "structure": {"cell_A": [[5.659, 0.0, 0.0], [0.0, 7.824, 0.0], [0.0, 0.0, 51.2]], "symbols": "Pb Pb O O O O Pb Pb O O O O Pb Pb O O O O Pb Pb Pb Pb O O O O Pb Pb O O O O Pb Pb O O O O Pb Pb Pb Pb O O O O Pb Pb O O O O Pb Pb O O O O Pb Pb Pb Pb O O O O Pb Pb O O O O Pb Pb O O O O Pb Pb Ta Ta Ta Ta Ta Ta Ta Ta Ta Ta Ta Ta Ta Ta Ta Ta Ta Ta Ta Ta Ta Ta Ta Ta Ta Ta Ta Ta Ta Ta", "substrate_atoms": 80, "positions_from_the_learned_potential_A": [[4.27, 6.91, 6.62], [4.22, 3.0, 6.62], [2.29, 7.8, 6.73], [0.54, 3.89, 6.73], [5.07, 1.15, 7.83], [3.42, 5.06, 7.83], [1.41, 4.34, 8.51], [1.42, 0.43, 8.51], [2.55, 2.39, 8.68], [0.28, 6.3, 8.68], [3.2, 7.55, 9.76], [5.29, 3.63, 9.76], [4.22, 5.57, 9.85], [4.27, 1.66, 9.85], [0.56, 0.9, 10.47], [2.26, 4.81, 10.47], [3.55, 2.05, 11.8], [4.94, 5.96, 11.8], [1.36, 2.69, 11.92], [1.47, 6.61, 11.92], [4.3, 4.28, 13.47], [4.19, 0.37, 13.47], [2.11, 4.93, 13.6], [0.72, 1.01, 13.6], [5.14, 6.1, 14.84], [3.35, 2.19, 14.84], [1.44, 1.35, 15.56], [1.39, 5.27, 15.56], [2.45, 7.21, 15.71], [0.38, 3.3, 15.71], [3.21, 4.62, 16.64], [5.28, 0.71, 16.64], [4.22, 2.66, 16.8], [4.27, 6.57, 16.8], [0.52, 5.74, 17.51], [2.31, 1.83, 17.51], [3.55, 6.91, 18.75], [4.94, 3.0, 18.75], [1.36, 7.56, 18.88], [1.47, 3.65, 18.88], [4.3, 1.32, 20.43], [4.19, 5.23, 20.43], [2.11, 1.97, 20.56], [0.72, 5.88, 20.56], [5.14, 3.14, 21.8], [3.35, 7.05, 21.8], [1.44, 6.22, 22.51], [1.39, 2.31, 22.51], [2.45, 4.26, 22.67], [0.38, 0.34, 22.67], [3.21, 1.66, 23.6], [5.28, 5.58, 23.6], [4.22, 7.52, 23.76], [4.27, 3.61, 23.76], [0.52, 2.78, 24.47], [2.31, 6.69, 24.47], [3.55, 3.95, 25.71], [4.94, 0.04, 25.71], [1.36, 4.6, 25.84], [1.47, 0.69, 25.84], [4.3, 6.18, 27.39], [4.19, 2.27, 27.39], [2.11, 6.83, 27.52], [0.72, 2.92, 27.52], [4.96, 0.07, 28.95], [3.56, 3.99, 28.99], [1.55, 3.35, 29.41], [1.31, 7.3, 29.39], [2.39, 1.35, 29.49], [0.59, 5.26, 29.76], [2.94, 6.42, 30.76], [5.63, 2.5, 30.76], [4.4, 4.54, 31.02], [4.08, 0.67, 30.97], [0.63, 7.67, 31.5], [2.26, 3.64, 31.6], [4.03, 2.77, 34.03], [4.43, 7.11, 34.01], [1.24, 1.85, 32.45], [1.54, 5.75, 32.3], [5.18, 3.64, 44.58], [4.23, 4.94, 42.32], [5.17, 3.64, 39.92], [4.23, 4.94, 37.54], [5.3, 3.71, 35.3], [0.46, 6.25, 44.58], [5.17, 7.55, 42.32], [0.46, 6.24, 39.92], [5.18, 7.56, 37.53], [0.35, 6.29, 35.09], [1.4, 1.03, 44.58], [0.46, 2.33, 42.32], [1.4, 1.03, 39.92], [0.45, 2.34, 37.55], [1.39, 1.03, 35.39], [2.35, 3.64, 44.58], [1.4, 4.94, 42.32], [2.34, 3.64, 39.92], [1.4, 4.94, 37.5], [2.46, 3.59, 35.13], [3.29, 6.25, 44.58], [2.35, 7.55, 42.32], [3.29, 6.24, 39.92], [2.36, 7.53, 37.55], [3.16, 6.18, 35.29], [4.23, 1.03, 44.58], [3.29, 2.33, 42.32], [4.23, 1.03, 39.92], [3.28, 2.33, 37.52], [4.22, 1.02, 34.99]], "relaxed_positions_A": [[4.27, 6.91, 6.62], [4.22, 3.0, 6.62], [2.29, 7.8, 6.73], [0.54, 3.89, 6.73], [5.07, 1.15, 7.83], [3.42, 5.06, 7.83], [1.41, 4.34, 8.51], [1.42, 0.43, 8.51], [2.55, 2.39, 8.68], [0.28, 6.3, 8.68], [3.2, 7.55, 9.76], [5.29, 3.63, 9.76], [4.22, 5.57, 9.85], [4.27, 1.66, 9.85], [0.56, 0.9, 10.47], [2.26, 4.81, 10.47], [3.55, 2.05, 11.8], [4.94, 5.96, 11.8], [1.36, 2.69, 11.92], [1.47, 6.61, 11.92], [4.3, 4.28, 13.47], [4.19, 0.37, 13.47], [2.11, 4.93, 13.6], [0.72, 1.01, 13.6], [5.14, 6.1, 14.84], [3.35, 2.19, 14.84], [1.44, 1.35, 15.56], [1.39, 5.27, 15.56], [2.45, 7.21, 15.71], [0.38, 3.3, 15.71], [3.21, 4.62, 16.64], [5.28, 0.71, 16.64], [4.22, 2.66, 16.8], [4.27, 6.57, 16.8], [0.52, 5.74, 17.51], [2.31, 1.83, 17.51], [3.55, 6.91, 18.75], [4.94, 3.0, 18.75], [1.36, 7.56, 18.88], [1.47, 3.65, 18.88], [4.3, 1.32, 20.43], [4.19, 5.23, 20.43], [2.11, 1.97, 20.56], [0.72, 5.88, 20.56], [5.14, 3.14, 21.8], [3.35, 7.05, 21.8], [1.44, 6.22, 22.51], [1.39, 2.31, 22.51], [2.45, 4.26, 22.67], [0.38, 0.34, 22.67], [3.21, 1.66, 23.6], [5.28, 5.58, 23.6], [4.22, 7.52, 23.76], [4.27, 3.61, 23.76], [0.52, 2.78, 24.47], [2.31, 6.69, 24.47], [3.55, 3.95, 25.71], [4.94, 0.04, 25.71], [1.36, 4.6, 25.84], [1.47, 0.69, 25.84], [4.3, 6.18, 27.39], [4.19, 2.27, 27.39], [2.11, 6.83, 27.52], [0.72, 2.92, 27.52], [4.96, 0.09, 28.92], [3.53, 3.94, 28.99], [1.53, 3.34, 29.41], [1.28, 7.21, 29.41], [2.28, 1.3, 29.67], [0.44, 5.19, 29.42], [2.95, 6.41, 30.7], [5.62, 2.46, 30.73], [4.49, 4.58, 30.98], [4.11, 0.64, 30.96], [0.5, 7.32, 31.49], [2.12, 3.82, 31.64], [3.99, 2.91, 33.93], [4.44, 7.33, 33.95], [1.28, 1.86, 32.38], [1.8, 5.88, 32.48], [5.17, 3.83, 44.52], [4.22, 5.13, 42.26], [5.16, 3.82, 39.86], [4.22, 5.13, 37.51], [5.26, 3.89, 35.17], [0.45, 6.44, 44.52], [5.17, 7.74, 42.26], [0.45, 6.43, 39.86], [5.15, 7.74, 37.49], [0.32, 6.5, 35.08], [1.4, 1.22, 44.52], [0.45, 2.52, 42.26], [1.39, 1.22, 39.86], [0.45, 2.54, 37.49], [1.38, 1.24, 35.31], [2.34, 3.83, 44.52], [1.39, 5.13, 42.26], [2.33, 3.82, 39.86], [1.38, 5.13, 37.42], [2.42, 3.76, 35.03], [3.28, 6.44, 44.52], [2.34, 7.74, 42.26], [3.28, 6.43, 39.86], [2.32, 7.73, 37.5], [3.16, 6.35, 35.22], [4.22, 1.22, 44.52], [3.28, 2.52, 42.26], [4.22, 1.22, 39.86], [3.27, 2.52, 37.47], [4.21, 1.21, 34.96]], "largest_force_eV_per_A": 0.064}, "notes_on_the_results": {"warnings": ["The joined cell has rearranged, moving an atom of O in Pb₂O₃ by 2.8 Å, and another search could end elsewhere.", "The crystals have begun to react or mix, and the values include that. These atoms have lost at least half of their shortest bonds to their own crystal, and are bonded to the other: 2 O of Pb₂O₃ (from Pb to Ta)."]}, "run_times": ["structure search with the learned potential PET-MAD and D3 (110 atoms): 235 s on 16 vCPUs (AMD EPYC).", "r²SCAN+rVV10 potentials and edges of a bulk crystal in our DFT code (20 atoms): 25 s on 16 vCPUs (Intel Xeon).", "HSE06 band edges of a bulk crystal in our DFT code (20 atoms): 13 s on 60 vCPUs (AMD EPYC).", "r²SCAN+rVV10 relaxation of a slab in our DFT code, 3 runs (30 to 110 atoms): 53 to 640 s each on 16 vCPUs (AMD EPYC, Intel Xeon).", "r²SCAN+rVV10 single point of a slab in our DFT code, 3 runs (30 to 110 atoms): 66 to 337 s each on 16 vCPUs (Intel Xeon)."]}